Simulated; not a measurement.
{"material": "P2₁/m V₂O₅(001) on P6₃mc InN(0001)A", "family": "junctions of semiconductors and insulators", "design": {"substrate": "InN", "film": "V2O5", "fit": 1}, "method": "One abrupt interface between two stoichiometric slabs in vacuum, at 0 K, with the film strained to the substrate. Indices are on the axes of each space group's standard setting. Each crystal was relaxed beforehand in r²SCAN+rVV10 in VASP. The learned potential PET-MAD ranked its faces and endings, and with D3 chose the arrangement, and but for magnetic metals and some other magnets set the film's thinning and inner displacements and each slab's far face, which DFT holds as they are. r²SCAN+rVV10 in our DFT code (PAW, 480 eV, dipole correction) relaxed up to 6 Å on each side of the interface, and the same atoms of each slab alone, for up to three pairs of endings. The values are those of the pair with the highest work of separation less the cost of its two cuts, which is the potential's less what the bare slabs gain in DFT. Band edges are those of the unstrained bulk crystals in HSE06, plus any spin–orbit shift, lined up by the atoms' potentials in each slab's middle, and followed to the interface along any field there. The spin–orbit shifts of InN are HSE06's own, on that build. They're how far the whole zone's edges move, against the mean potential, when the coupling is turned on. A bare slab's levels follow its field only until a band edge reaches the Fermi level, but the dipole follows it all the way, as the joined cell's levels do.", "check_against_measurements": {"summary": "The valence offsets were compared with published measurements on 103 pairs, whatever face was measured, and the conduction offsets on 40, many of them derived from measured gaps. They were 0.91 and 0.93 eV off (root mean square). Half of the valence offsets were within 0.38 eV, but 19 missed by over 1 eV, and the worst by 3.9 eV. Sorted afterwards, those with a face that is said to be made neutral by a partly filled plane, or with a warning of a field, did no better than predicting no change, and those with a gap of over 6 eV were about 1.2 eV off. The work and the dipole are unchecked. About a fifth of the library was added after this comparison: most of its magnets, ordered alloys and semimetals, every crystal of over 24 atoms, and those with Pr, Nd or a noble gas.", "properties": {"valence offset": {"bar": "missed, with a mean error in a change of 0.92 eV, against a bar of 0.35 and 1.76 for predicting no change", "least_change_taken_as_resolved": "0.95 eV"}, "conduction offset": {"bar": "missed, with a mean error in a change of 0.70 eV, against a bar of 0.35 and 1.42 for predicting no change", "least_change_taken_as_resolved": "0.95 eV"}}}, "warnings": ["Nothing tests how far the two crystals would react in time, or whether this interface could be grown. Other faces, endings or oxygen contents can give very different values."], "caution": "Some of these results are doubtful; see the notes after them.", "substrate": {"formula": "InN", "space_group": "P6_3mc", "lattice_lengths_A": [3.54, 3.54, 5.723], "face": "(0001)A", "cells_in_the_ending": 4, "outer_planes_before_relaxing": "N, In₄ at 2.2 Å, N₄ at 2.9 Å", "on_the_relaxed_bare_face": "each element's outermost atom lies at a depth of 0.0 Å for N and 1.2 Å for In", "hse06_gap_eV": 0.68, "r2scan_rvv10_gap_without_spin_orbit_coupling_eV": 0.04, "spin_orbit_coupling_included": true, "bare_ionisation_energy_eV": null, "bare_electron_affinity_eV": null}, "film": {"formula": "V2O5", "space_group": "P2_1/m", "lattice_lengths_A": [6.248, 3.549, 6.996], "face": "(001)", "cells_in_the_ending": 1, "outer_planes_before_relaxing": "O, VO at 1.5 Å, O₂ at 2.2 Å, V at 2.8 Å", "on_the_relaxed_bare_face": "each element's outermost atom lies at a depth of 0.0 Å for O and 1.5 Å for V", "note": "The lattice lengths are the unstrained crystal's, and the bare levels the strained film's.", "hse06_gap_eV": 2.83, "r2scan_rvv10_gap_without_spin_orbit_coupling_eV": 1.75, "spin_orbit_coupling_included": false, "bare_ionisation_energy_eV": 9.78, "bare_electron_affinity_eV": 6.95}, "fit": "2 cells of V₂O₅(001) on 4 of InN(0001)A, with [1-10] along [11-20], in 43.4 Å² and 148 atoms; the film is strained by −0.2% and −1.9% in the plane and +2.0% along its normal", "values": {"valence_offset_eV": -1.1, "conduction_offset_eV": 1.05, "work_of_separation_J_per_m2": 1.46, "shortest_distance_across_A": 1.39, "interface_dipole_eV": 2.38, "alignment": "straddling (type I), with the lower conduction edge in InN and the higher valence edge in InN"}, "standard_errors": {"valence_offset_eV": 0.07, "conduction_offset_eV": 0.07, "interface_dipole_eV": 0.07}, "definitions": {"valence_offset_eV": "The film's valence edge less the substrate's.", "conduction_offset_eV": "The film's conduction edge less the substrate's.", "work_of_separation_J_per_m2": "The energy to part the interface into two relaxed slabs, with the film still strained.", "shortest_distance_across_A": "The shortest distance between an atom of the substrate and one of the film.", "interface_dipole_eV": "How far joining raises the film's levels against the substrate's, from where a common vacuum level puts them.", "standard_errors": "Rough allowances for tied endings, a field in a slab, charge in r²SCAN's bands or a semimetal's gap on the k-mesh. They aren't statistical, and leave out the method's own error."}, "search": ["the learned potential PET-MAD, with D3's dispersion, relaxed 32 placings of 2 pairs of endings, and has a work of separation of 1.44 J/m² for this one", "InN(0001)A is made neutral by a partly filled outer plane, and ends, before relaxing and in 4 cells of its face, in N, In₄ at 2.2 Å, N₄ at 2.9 Å", "V₂O₅ ends, before relaxing and in one cell of its face, in O, VO at 1.5 Å, O₂ at 2.2 Å, V at 2.8 Å"], "other_endings": null, "bonding": "shortest distance across 1.39 Å (O–N, the film's atom first); contacts within 1.17 times their covalent radii and 0.7 Å of both atoms' shortest: O–N 2.3 per nm² at 1.39 Å, V–N 4.6 per nm² at 1.96–1.99 Å, O–In 11.5 per nm² at 2.26–2.42 Å", "structure": {"cell_A": [[7.081, 0.0, 0.0], [-3.54, 6.132, 0.0], [0.0, 0.0, 57.6]], "symbols": "N N N In In In In N N N N In In In In N N N N In In In In N N N N In In In In N N N N In In In In N N N N In In In In N N N N In In In In N N N N In In In In N O O V O O V O O V O O V O O O O V O O V O O V O O V O O O O V O O V O O V O O V O O O O V O O V O O V O O V O O O O V O O V O O V O O V O O O O V O O V O O V O O V O O", "substrate_atoms": 64, "positions_from_the_learned_potential_A": [[1.8, 5.08, 7.24], [3.54, 2.08, 7.24], [-1.8, 5.09, 7.24], [5.12, 0.9, 7.86], [3.54, 4.08, 7.82], [1.97, 0.91, 7.86], [-0.0, 4.3, 7.86], [5.32, 1.03, 10.01], [3.54, 4.09, 10.04], [1.76, 1.03, 10.01], [0.0, 4.07, 10.01], [1.79, 5.1, 10.69], [3.54, 2.06, 10.69], [-1.79, 5.1, 10.69], [0.0, 2.04, 10.71], [1.77, 5.11, 12.86], [3.54, 2.04, 12.86], [-1.77, 5.11, 12.86], [-0.0, 2.04, 12.86], [5.31, 1.02, 13.55], [3.54, 4.09, 13.55], [1.77, 1.02, 13.55], [-0.0, 4.09, 13.55], [5.31, 1.02, 15.72], [3.54, 4.09, 15.72], [1.77, 1.02, 15.72], [-0.0, 4.09, 15.72], [1.77, 5.11, 16.42], [3.54, 2.04, 16.42], [-1.77, 5.11, 16.42], [-0.0, 2.04, 16.42], [1.77, 5.11, 18.58], [3.54, 2.04, 18.58], [-1.77, 5.11, 18.58], [-0.0, 2.04, 18.58], [5.31, 1.02, 19.28], [3.54, 4.09, 19.28], [1.77, 1.02, 19.28], [-0.0, 4.09, 19.28], [5.31, 1.02, 21.44], [3.54, 4.09, 21.44], [1.77, 1.02, 21.44], [-0.0, 4.09, 21.44], [1.77, 5.11, 22.14], [3.54, 2.04, 22.14], [-1.77, 5.11, 22.14], [-0.0, 2.04, 22.14], [1.78, 5.11, 24.33], [3.53, 2.05, 24.34], [-1.77, 5.11, 24.29], [-0.0, 2.04, 24.3], [5.31, 1.03, 24.95], [3.56, 4.1, 25.0], [1.75, 1.0, 24.96], [-0.01, 4.09, 24.95], [5.32, 1.04, 27.15], [3.59, 4.12, 27.21], [1.7, 0.97, 27.14], [-0.04, 4.09, 27.11], [1.74, 5.09, 27.73], [3.49, 2.0, 27.73], [-1.74, 5.12, 27.95], [-0.01, 2.08, 27.77], [-0.34, 2.29, 30.15], [4.7, 2.51, 50.36], [1.37, 0.55, 48.97], [5.05, 2.71, 48.86], [5.95, 1.16, 48.25], [3.48, 1.78, 48.06], [2.16, 1.0, 47.53], [-0.75, 5.46, 47.05], [-1.42, 3.04, 46.61], [6.28, 1.36, 46.14], [4.96, 0.59, 45.6], [2.51, 1.2, 45.39], [-0.14, 5.76, 44.79], [0.01, 1.82, 44.7], [4.72, 2.57, 43.26], [0.15, 5.9, 43.26], [1.32, 0.51, 41.82], [5.02, 2.69, 41.72], [5.91, 1.11, 41.1], [3.46, 1.67, 40.98], [2.12, 1.01, 40.37], [-0.77, 5.45, 39.9], [-1.47, 2.99, 39.49], [6.26, 1.31, 39.02], [4.92, 0.64, 38.41], [2.48, 1.2, 38.28], [-0.19, 5.76, 37.67], [-0.02, 1.81, 37.57], [4.69, 2.55, 36.13], [0.12, 5.88, 36.12], [1.31, 0.54, 34.75], [4.99, 2.68, 34.61], [5.91, 1.13, 33.93], [3.43, 1.76, 33.84], [2.12, 0.96, 33.34], [-0.74, 5.44, 32.81], [-1.47, 3.05, 32.35], [-0.75, 1.35, 31.88], [5.02, 0.54, 31.35], [2.58, 1.19, 31.3], [-0.15, 5.8, 30.79], [0.35, 1.08, 30.24], [0.17, 6.08, 29.14], [2.93, 5.58, 50.36], [-0.4, 3.62, 48.97], [3.28, 5.77, 48.86], [4.18, 4.23, 48.25], [1.71, 4.84, 48.06], [0.39, 4.07, 47.53], [1.02, 2.4, 47.05], [-3.19, 6.11, 46.61], [4.51, 4.42, 46.14], [3.19, 3.66, 45.6], [0.74, 4.27, 45.39], [1.63, 2.7, 44.79], [-1.76, 4.89, 44.7], [2.95, 5.63, 43.26], [1.92, 2.83, 43.26], [-0.45, 3.58, 41.82], [3.25, 5.76, 41.72], [4.14, 4.18, 41.1], [1.69, 4.74, 40.98], [0.35, 4.07, 40.37], [1.0, 2.39, 39.9], [-3.24, 6.06, 39.49], [4.49, 4.38, 39.02], [3.15, 3.71, 38.41], [0.7, 4.27, 38.28], [1.58, 2.69, 37.67], [-1.79, 4.87, 37.57], [2.92, 5.62, 36.13], [1.89, 2.81, 36.12], [-0.42, 3.53, 34.72], [3.22, 5.75, 34.61], [4.16, 4.2, 34.03], [1.71, 4.77, 33.82], [0.35, 4.03, 33.31], [0.96, 2.34, 32.71], [-3.15, 6.04, 32.42], [4.49, 4.39, 31.9], [3.14, 3.67, 31.37], [0.7, 4.29, 31.24], [1.5, 2.64, 30.72], [-1.77, 4.87, 30.34], [2.0, 2.94, 29.14]], "relaxed_positions_A": [[1.8, 5.08, 7.24], [3.54, 2.08, 7.24], [-1.8, 5.09, 7.24], [5.12, 0.9, 7.86], [3.54, 4.08, 7.82], [1.97, 0.91, 7.86], [-0.0, 4.3, 7.86], [5.32, 1.03, 10.01], [3.54, 4.09, 10.04], [1.76, 1.03, 10.01], [0.0, 4.07, 10.01], [1.79, 5.1, 10.69], [3.54, 2.06, 10.69], [-1.79, 5.1, 10.69], [0.0, 2.04, 10.71], [1.77, 5.11, 12.86], [3.54, 2.04, 12.86], [-1.77, 5.11, 12.86], [0.0, 2.04, 12.86], [5.31, 1.02, 13.55], [3.54, 4.09, 13.55], [1.77, 1.02, 13.55], [0.0, 4.09, 13.55], [5.31, 1.02, 15.72], [3.54, 4.09, 15.72], [1.77, 1.02, 15.72], [0.0, 4.09, 15.72], [1.77, 5.11, 16.42], [3.54, 2.04, 16.42], [-1.77, 5.11, 16.42], [0.0, 2.04, 16.42], [1.77, 5.11, 18.58], [3.54, 2.04, 18.58], [-1.77, 5.11, 18.58], [0.0, 2.04, 18.58], [5.31, 1.02, 19.28], [3.54, 4.09, 19.28], [1.77, 1.02, 19.28], [0.0, 4.09, 19.28], [5.31, 1.02, 21.44], [3.54, 4.09, 21.44], [1.77, 1.02, 21.44], [0.0, 4.09, 21.44], [1.77, 5.11, 22.14], [3.54, 2.04, 22.14], [-1.77, 5.11, 22.14], [0.0, 2.04, 22.14], [1.79, 5.1, 24.33], [3.54, 2.05, 24.33], [-1.77, 5.1, 24.28], [0.01, 2.03, 24.3], [5.32, 1.02, 24.99], [3.57, 4.09, 25.03], [1.77, 0.99, 24.97], [-0.0, 4.08, 24.96], [5.34, 1.02, 27.18], [3.62, 4.1, 27.24], [1.74, 0.95, 27.13], [-0.03, 4.08, 27.11], [1.74, 5.06, 27.8], [3.5, 1.98, 27.81], [-1.7, 5.11, 28.0], [0.03, 2.07, 27.76], [-0.42, 2.3, 30.12], [4.66, 2.51, 50.36], [1.33, 0.55, 48.98], [5.02, 2.7, 48.86], [5.91, 1.16, 48.25], [3.45, 1.77, 48.06], [2.12, 1.0, 47.53], [-0.78, 5.46, 47.05], [-1.45, 3.04, 46.61], [6.25, 1.36, 46.15], [4.92, 0.59, 45.6], [2.47, 1.2, 45.39], [-0.18, 5.76, 44.79], [-0.02, 1.82, 44.71], [4.69, 2.56, 43.27], [0.11, 5.89, 43.26], [1.29, 0.51, 41.82], [4.99, 2.69, 41.73], [5.87, 1.11, 41.1], [3.43, 1.67, 40.98], [2.09, 1.0, 40.37], [-0.81, 5.45, 39.9], [-1.5, 2.99, 39.49], [6.22, 1.31, 39.02], [4.88, 0.64, 38.41], [2.44, 1.2, 38.29], [-0.22, 5.75, 37.67], [-0.06, 1.8, 37.57], [4.66, 2.55, 36.13], [0.08, 5.88, 36.13], [1.29, 0.56, 34.75], [4.94, 2.69, 34.61], [5.89, 1.16, 33.94], [3.41, 1.79, 33.85], [2.08, 0.98, 33.34], [-0.75, 5.48, 32.79], [-1.48, 3.09, 32.38], [-0.72, 1.41, 31.88], [4.99, 0.57, 31.33], [2.52, 1.21, 31.27], [-0.05, 5.89, 30.84], [0.28, 1.09, 30.16], [0.12, 6.09, 29.12], [2.89, 5.58, 50.36], [-0.44, 3.61, 48.98], [3.25, 5.77, 48.86], [4.14, 4.22, 48.25], [1.68, 4.84, 48.06], [0.35, 4.07, 47.53], [0.99, 2.39, 47.05], [-3.22, 6.1, 46.61], [4.48, 4.42, 46.15], [3.15, 3.66, 45.6], [0.7, 4.26, 45.39], [1.59, 2.69, 44.79], [-1.79, 4.89, 44.71], [2.92, 5.63, 43.27], [1.88, 2.83, 43.26], [-0.48, 3.57, 41.82], [3.22, 5.75, 41.73], [4.1, 4.18, 41.1], [1.66, 4.74, 40.98], [0.32, 4.07, 40.37], [0.96, 2.38, 39.9], [-3.27, 6.06, 39.49], [4.45, 4.37, 39.02], [3.11, 3.7, 38.41], [0.67, 4.26, 38.29], [1.55, 2.69, 37.67], [-1.83, 4.87, 37.57], [2.89, 5.61, 36.13], [1.85, 2.81, 36.13], [-0.45, 3.57, 34.73], [3.18, 5.75, 34.6], [4.14, 4.23, 34.05], [1.67, 4.8, 33.83], [0.31, 4.06, 33.32], [0.94, 2.38, 32.71], [-3.17, 6.07, 32.42], [4.47, 4.42, 31.83], [3.12, 3.68, 31.35], [0.66, 4.3, 31.24], [1.42, 2.63, 30.72], [-1.83, 4.88, 30.33], [1.94, 2.98, 29.12]], "largest_force_eV_per_A": 0.023}, "notes_on_the_results": {"warnings": ["The slab of InN carries a field, by which its levels are put 0.47 eV lower at the interface than in its middle. The values are less sure for that.", "Alone, the slab of InN has states deep in its gap, as a face that isn't fully reconstructed does. Its bare levels, the dipole and the work may therefore be far from a real surface's, and so may the line-up where the crystals hardly bond.", "r²SCAN all but closes InN's gap, so its edges are less sure.", "The joined cell has next to no gap in r²SCAN, so the offsets depend on how the states there are filled.", "Alone, the slab of InN has rearranged, moving an atom of N by 2.2 Å. Its bare levels are that slab's, and the work is measured against it.", "The comparison with measurements had no search of the whole zone, and took every spin–orbit shift from r²SCAN, so it doesn't test how the edges of InN are found here."], "why_null": "Values of other_endings, bare_ionisation_energy_eV and bare_electron_affinity_eV that aren't known to be sound are left out."}, "run_times": ["structure search with the learned potential PET-MAD and D3 (148 atoms): 459 s on 16 vCPUs (AMD EPYC).", "r²SCAN+rVV10 potentials and edges of a bulk crystal in our DFT code, 2 runs (4 to 14 atoms): 4 to 6 s each on 16 vCPUs (AMD EPYC).", "HSE06 band edges of a bulk crystal in our DFT code, 2 runs (4 to 14 atoms): 6 to 11 s each on 16 vCPUs (AMD EPYC).", "r²SCAN+rVV10 relaxation of a slab in our DFT code, 5 runs (64 to 148 atoms): 95 to 1,150 s each on 16 vCPUs (AMD EPYC, Intel Xeon).", "r²SCAN+rVV10 single point of a slab in our DFT code, 5 runs (64 to 148 atoms): 34 to 332 s each on 16 vCPUs (AMD EPYC).", "HSE06 band edges of InN, at listed points and over the zone, in our DFT code (4 atoms): 10 s on 16 vCPUs (AMD EPYC).", "HSE06 band edges of InN over the zone, without and with spin–orbit coupling, each started from r²SCAN, in our DFT code (4 atoms): 100 s on 16 vCPUs (Intel Xeon).", "HSE06 band edges of V₂O₅, at listed points and over the zone, in our DFT code (14 atoms): 12 s on 16 vCPUs (AMD EPYC)."]}